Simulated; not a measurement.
{"reaction": "Si(OCH3)3(CH2CH2CH3) + Si(O)(OSiH3)3 → Si(OCH3)3(CH2CHCH3) + Si(OH)(OSiH3)3", "site": "Si(O)(OSiH3)3 stands for a non-bridging oxygen, which is an Si–O radical. The surface is silica.", "what": "Abstraction. It breaks C–H, and makes O–H.", "about": "In area-selective deposition, unwanted growth often starts at a few sites or flaws of the surface that should stay bare. This is one first reaction at such a site, of a precursor, a fragment of one, an inhibitor, a co-reactant or a by-product. The second reactant is a small molecule that stands for one site of a surface, and its other groups only cap the bonds that would go on into the solid. It's free in the gas, so it lacks the solid's stiffness, crowding and neighbouring sites, and a cap that bends round and binds can set a value or a trend. Each molecule is taken as a monomer, though some dimerise, as many of Al's do. The entropies and rates are those of two free molecules, so they don't give a chance of sticking to a surface. The reaction was listed by rule, so the same pair may react faster in another way, and its molecules may never have been made. A complex may be held by a cap, and needn't be the lowest. Formulas show which atoms were joined at the start, and no multiple bonds.", "method": {"program": "PySCF 2.15.1, in Gaussian basis sets with density fitting. Elements beyond Kr have scalar-relativistic core potentials, and lighter ones no relativity.", "search": "The learned potential OrbMol-v2 searched each molecule's shapes, conformers and spins. It sought the path from random guesses with the bonds half made, and by drawing the free molecules together, and followed each saddle down on both sides. Isomers of one complex are taken to interconvert freely.", "structures": "The lowest few forms of each molecule and the lowest path's saddles were relaxed in ωB97X-D3(BJ), in def2-TZVP with def2-SVP on C and H. So were that path's intermediates, and the reactants' complex and the deepest one where the potential binds them by over 34 kJ/mol, in one whole spin. That functional also gave the harmonic vibrations (by finite differences), the dipoles, the Mayer bond orders and the Hirshfeld charges, whose free atoms are spherical, spin-restricted Hartree–Fock ones.", "energies": "Single points on those structures in def2-TZVPD, with no counterpoise correction. ωB97M-V is the main method, and each molecule has the spin that is lowest in it. Open shells are unrestricted, and so is a singlet saddle, pair's complex or molecule with a partly filled d shell, where ωB97X-D3(BJ) finds that lower. Those states were tested for stability only in that functional, from which the others start. The d⁰ molecules of Cr, Ru and Os were tested too, unless a doubt says otherwise, but are taken as open shells only where all four functionals prefer that by 8 kJ/mol or more, since exact exchange favours it. Other singlet molecules are restricted and untested. r²SCAN has no exact exchange, and usually puts barriers too low. Spin–orbit coupling is left out, but for the levels of free O, OH and halogen atoms, which are from separate first-order PBE0 runs in our DFT code.", "thermal_terms": "Ideal gases at 1 bar, of rigid rotors with unscaled harmonic vibrations, each in one conformer. The entropy of modes under about 100 cm⁻¹ is damped by Grimme's formula. All the methods share these terms.", "rates": "Transition-state theory from the free reactants over each saddle, with Eckart's tunnelling. That is in series with their meeting, as hard spheres 5 Å across, and with the products' parting, by detailed balance with such a meeting (or for a single product, with its falling apart at kT/h). They're forward rates, in the limit of high pressure, with any complex in a steady state. An error of 10 kJ/mol changes one eightfold at 300 °C. The shared entropies' error can be tenfold too, and isn't in the spread."}, "known_errors": ["Against measurements on small molecules, ωB97M-V missed three of our five marks. Its reaction enthalpies are off by 7 kJ/mol on average (8%) in 27 cases with no transition metal, which passed, and by 20 (24%) in 14 with one, which missed. Its 16 rates of abstraction are off threefold on average, which passed. Its 12 other rates are off twentyfold, and their changes between like cases by 106%, which missed. The worst are its only two of transition metals: Ti(NMe2)4 with NH3 is ten million times too slow, for no known reason, and Fe(CO)4 with H2, which changes spin, 20,000 times too fast. Its 20 activation energies are off by 7 kJ/mol (42%), which missed. In that order CCSD(T), which lacks that Ti case, is off by 6%, 16%, elevenfold, eightfold and 21%. Four more cases have no calculated rate. Nearly all the rates are of silanes and germanes, and none is of Mo, W, Ru, Rh or Ir, nor of an exchange between centres, a silylation, an addition to an oxo or a transfer of O.", "In 47 random cases with a rate, most of them small, a separate search from other random starts gave one over ten times higher in 1 (2%), by 300,000 times, and over ten times lower in 2.", "DFT refines only the potential's lowest saddle for a stage, unless that fails. ", "No site's model was checked against a measurement on a surface. So a small difference between two sites may be chance."], "molecules": {"Si(OCH3)3(CH2CH2CH3)": {"spin": "singlet", "reacting_bonds": ["C–H 1.10 Å, order 0.95"], "charges_e": ["C -0.07"], "dipole_D": 1.36, "symmetry_number": 1}, "Si(O)(OSiH3)3": {"spin": "doublet", "dipole_D": 1.33, "symmetry_number": 1}, "Si(OCH3)3(CH2CHCH3)": {"spin": "doublet", "dipole_D": 1.4, "symmetry_number": 1}, "Si(OH)(OSiH3)3": {"spin": "singlet", "reacting_bonds": ["O–H 0.96 Å, order 0.93"], "charges_e": ["O -0.31"], "dipole_D": 0.85, "symmetry_number": 1}}, "reaction_enthalpy_at_298_K_kJ_mol": {"ωB97M-V": -108.5, "PW6B95-D3(BJ)": -106.6, "PBE0-D3(BJ)": -111.4, "r²SCAN-D4": -114.9, "range": "8.3 kJ/mol, 8% of their mean size", "signs": "agree"}, "of_which_zero_point_kJ_mol": -8.3, "reaction_entropy_at_298_K_J_mol_K": 5.3, "ωB97M-V_reaction_free_energy_at_1_bar_kJ_mol": {"100 °C": -110.6, "200 °C": -111.7, "300 °C": -113.0, "400 °C": -114.6}, "paths": [{"whole_spin": "doublet", "tries": 200, "path": "The lowest that one search found. A lower one may exist.", "another_search": "Those tries were in two searches, and the other's path is 6.0 powers of ten slower at 300 °C in ωB97M-V.", "stages": [{"no_barrier": "On the potential the free reactants can fall together into the products' complex with no barrier. ωB97X-D3(BJ) single points at 19 places on that approach, from +7 to -144 kJ/mol over those molecules in their lowest spins, show none over 4 kJ/mol, though one between two of them wouldn't show, and that functional and basis tend to bind more than ωB97M-V does."}], "lowest_complexes_found": [{"what": "the products' complex", "enthalpy_over_the_free_reactants_at_298_K_kJ_mol": {"ωB97M-V": -161.2, "PW6B95-D3(BJ)": -161.0, "PBE0-D3(BJ)": -162.7, "r²SCAN-D4": -166.6, "range": "5.6 kJ/mol, 3% of their mean size", "signs": "agree"}, "entropy_at_298_K_J_mol_K": -217.4, "parting": ["C–H 3.79 Å, order 0.00"], "forming": ["O–H 0.98 Å, order 0.91"], "charge_on_the_first_reactants_atoms_e": 0.32, "spin_on_them": 0.99}, {"what": "the reactants' complex", "enthalpy_over_the_free_reactants_at_298_K_kJ_mol": {"ωB97M-V": -46.5, "PW6B95-D3(BJ)": -48.4, "PBE0-D3(BJ)": -41.9, "r²SCAN-D4": -48.9, "range": "7.0 kJ/mol, 15% of their mean size", "signs": "agree"}, "entropy_at_298_K_J_mol_K": -232.2, "parting": ["C–H 1.10 Å, order 0.95"], "forming": ["O–H 2.61 Å, order 0.00"], "charge_on_the_first_reactants_atoms_e": 0.12, "spin_on_them": 0.08}]}], "rates": {"caution": "Some of these results are doubtful; see the notes after them.", "no_saddle": "The methods enter only by the reaction's free energy, so their agreement says nothing of the rate's error.", "°C": [100, 200, 300, 400], "log10_rate_constant_cm3_per_molecule_and_s": {"hard spheres": [-9.6, -9.6, -9.5, -9.5]}, "ωB97M-V_log10_chance_per_collision": [0.0, 0.0, 0.0, 0.0], "ωB97M-V_limited_at_300_°C_by": "the reactants' meeting, so this is only a ceiling, and the need to line up can make the real rate far lower", "notes_on_the_results": {"caution": ["The other search's path has a saddle, whose enthalpy in ωB97M-V is -31 kJ/mol over the free reactants, and gives a log10 rate constant of -15.5 at 300 °C. The path here may go through as narrow a pass, whose entropy its ceiling leaves out, so the real rate may be as low as that."]}}, "doubts": ["Some of these results are doubtful; see the notes after them."], "notes_on_the_results": {"doubts": ["The other search's path has a saddle, whose enthalpy in ωB97M-V is -31 kJ/mol over the free reactants, and gives a log10 rate constant of -15.5 at 300 °C. The path here may go through as narrow a pass, whose entropy its ceiling leaves out, so the real rate may be as low as that."]}, "run_times": ["search over shapes, conformers and spins, with the learned potential OrbMol-v2, 2 runs (25 to 26 atoms): 118 to 120 s each on 16 vCPUs (AMD EPYC).", "ωB97X-D3(BJ) relaxations and vibrations, and single points in four functionals, in PySCF, 2 runs (25 to 26 atoms): 1,726 to 3,300 s each on 8 vCPUs (AMD EPYC, Intel Xeon).", "search over shapes, conformers and spins, with the learned potential OrbMol-v2, 2 runs (17 to 18 atoms): 46 to 70 s each on 4 vCPUs (AMD EPYC, Intel Xeon).", "ωB97X-D3(BJ) relaxations and vibrations, and single points in four functionals, in PySCF, 2 runs (17 to 18 atoms): 841 to 2,027 s each on 16 vCPUs (AMD EPYC, Intel Xeon).", "search for a reaction's path, with the learned potential OrbMol-v2 (43 atoms): 2,189 s on 16 vCPUs (AMD EPYC).", "ωB97X-D3(BJ) saddle search and vibrations, and single points in four functionals, in PySCF (43 atoms): 38,523 s on 32 vCPUs (AMD EPYC).", "ωB97X-D3(BJ) relaxation of a complex, its vibrations, and single points in four functionals, in PySCF, 4 runs (43 atoms): 17,471 to 24,276 s each on 32 vCPUs (AMD EPYC, Intel Xeon).", "search for a reaction's path, with the learned potential OrbMol-v2 (43 atoms): 1,740 s on 32 vCPUs (AMD EPYC).", "ωB97X-D3(BJ) single points along a path, in PySCF (43 atoms): 8,075 s on 32 vCPUs (Intel Xeon)."]}